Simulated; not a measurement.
{"series": "Diffusion of Ag in place of Si, with one Si vacancy, along grain boundaries of CoSi2 (fluorite)", "what_changes": "the boundary", "about": "These values are gathered from the members' own records, and the series may have further members that aren't given here. A pair of members is compared in the methods that have both. The methods disagree on it if two put it in opposite orders, each by more than any stated margin, and it's otherwise too close to tell if one is within that margin. Signs are counted likewise. A percentage is null where the mean size is within the margin. Agreement between methods doesn't show that they're right.", "quantities": [{"quantity": "migration barrier in the easiest direction, in eV", "methods_and_checks": ["r²SCAN forms and saddles in the DFT code, from a learned potential's search, with the other methods as single points on those structures, scaled to their own lattices. They're at 0 K, with one defect in a small periodic cell. Each migration barrier counts from the lowest state in its own cell, so a boundary that binds the mover can have a higher one than the crystal and still carry more. A migration barrier leaves out the cost of forming the defect. Antisites weren't sought beside a guest, while one of the host's own defects stands for any small group that was found with that atom less or more. Too few measurements could be compared to pass or fail our migration barriers in conducting compounds. The mean error of r²SCAN was 1.56 eV for 3 loosely measured activation energies of guests in films of TiN (205% of their size, with all of ours too high). Such measurements disagree widely, and a film may have open gaps between its grains. "], "members": [{"member": "Σ11 (113)[1-10] symmetric tilt boundary", "note": "At the boundary a lone Si vacancy's lowest form has antisites in r²SCAN. Those weren't sought systematically beside the guest, so the pair may be only metastable, and its values don't compare with that vacancy's.", "r²SCAN": 2.79, "PBEsol": 2.83, "RPBE": 2.42}, {"member": "Σ5 (310)[001] symmetric tilt boundary", "note": "At the boundary a lone Si vacancy's lowest form has antisites in r²SCAN. Those weren't sought systematically beside the guest, so the pair may be only metastable, and its values don't compare with that vacancy's.", "r²SCAN": 2.61, "PBEsol": 2.6, "RPBE": 2.38}], "agreement": {"margin": 0.05, "all methods": {"on_each_member's_sign": {"agree": 2, "disagree": 0}, "on_each_pair's_order": {"agree": 0, "disagree": 0, "too_close_to_tell": 1}}, "PBEsol against r²SCAN": {"on_each_member's_sign": {"agree": 2, "disagree": 0}, "on_each_pair's_order": {"agree": 1, "disagree": 0}, "mean_difference": 0.015, "mean_absolute_difference_as_percent_of_the_mean_size": 0.9, "mean_absolute_difference_in_changes_between_members_as_percent_of_their_mean_size": 27.8}, "RPBE against r²SCAN": {"on_each_member's_sign": {"agree": 2, "disagree": 0}, "on_each_pair's_order": {"agree": 0, "disagree": 0, "too_close_to_tell": 1}, "mean_difference": -0.3, "mean_absolute_difference_as_percent_of_the_mean_size": 11.1, "mean_absolute_difference_in_changes_between_members_as_percent_of_their_mean_size": 77.8}}}, {"quantity": "segregation energy of the lowest state, in eV (negative where it's bound)", "methods_and_checks": ["r²SCAN forms and saddles in the DFT code, from a learned potential's search, with the other methods as single points on those structures, scaled to their own lattices. They're at 0 K, with one defect in a small periodic cell. Each migration barrier counts from the lowest state in its own cell, so a boundary that binds the mover can have a higher one than the crystal and still carry more. A migration barrier leaves out the cost of forming the defect. Antisites weren't sought beside a guest, while one of the host's own defects stands for any small group that was found with that atom less or more. Too few measurements could be compared to pass or fail our migration barriers in conducting compounds. The mean error of r²SCAN was 1.56 eV for 3 loosely measured activation energies of guests in films of TiN (205% of their size, with all of ours too high). Such measurements disagree widely, and a film may have open gaps between its grains. "], "members": [{"member": "Σ11 (113)[1-10] symmetric tilt boundary", "note": "At the boundary a lone Si vacancy's lowest form has antisites in r²SCAN. Those weren't sought systematically beside the guest, so the pair may be only metastable, and its values don't compare with that vacancy's.", "r²SCAN": -2.83, "PBEsol": -2.8, "RPBE": -2.43}, {"member": "Σ5 (310)[001] symmetric tilt boundary", "note": "At the boundary a lone Si vacancy's lowest form has antisites in r²SCAN. Those weren't sought systematically beside the guest, so the pair may be only metastable, and its values don't compare with that vacancy's.", "r²SCAN": -2.44, "PBEsol": -2.28, "RPBE": -2.09}], "agreement": {"margin": 0.05, "all methods": {"on_each_member's_sign": {"agree": 2, "disagree": 0}, "on_each_pair's_order": {"agree": 1, "disagree": 0}}, "PBEsol against r²SCAN": {"on_each_member's_sign": {"agree": 2, "disagree": 0}, "on_each_pair's_order": {"agree": 1, "disagree": 0}, "mean_difference": 0.095, "mean_absolute_difference_as_percent_of_the_mean_size": 3.6, "mean_absolute_difference_in_changes_between_members_as_percent_of_their_mean_size": 33.3}, "RPBE against r²SCAN": {"on_each_member's_sign": {"agree": 2, "disagree": 0}, "on_each_pair's_order": {"agree": 1, "disagree": 0}, "mean_difference": 0.375, "mean_absolute_difference_as_percent_of_the_mean_size": 14.2, "mean_absolute_difference_in_changes_between_members_as_percent_of_their_mean_size": 12.8}}}, {"quantity": "migration barrier in the easiest direction less the perfect crystal's, in eV", "methods_and_checks": ["r²SCAN forms and saddles in the DFT code, from a learned potential's search, with the other methods as single points on those structures, scaled to their own lattices. They're at 0 K, with one defect in a small periodic cell. Each migration barrier counts from the lowest state in its own cell, so a boundary that binds the mover can have a higher one than the crystal and still carry more. A migration barrier leaves out the cost of forming the defect. Antisites weren't sought beside a guest, while one of the host's own defects stands for any small group that was found with that atom less or more. Too few measurements could be compared to pass or fail our migration barriers in conducting compounds. The mean error of r²SCAN was 1.56 eV for 3 loosely measured activation energies of guests in films of TiN (205% of their size, with all of ours too high). Such measurements disagree widely, and a film may have open gaps between its grains. "], "members": [{"member": "Σ11 (113)[1-10] symmetric tilt boundary", "note": "At the boundary a lone Si vacancy's lowest form has antisites in r²SCAN. Those weren't sought systematically beside the guest, so the pair may be only metastable, and its values don't compare with that vacancy's.", "r²SCAN": 1.0, "PBEsol": 1.32, "RPBE": 0.92}, {"member": "Σ5 (310)[001] symmetric tilt boundary", "note": "At the boundary a lone Si vacancy's lowest form has antisites in r²SCAN. Those weren't sought systematically beside the guest, so the pair may be only metastable, and its values don't compare with that vacancy's.", "r²SCAN": 0.81, "PBEsol": 1.09, "RPBE": 0.89}], "agreement": {"margin": 0.05, "all methods": {"on_each_member's_sign": {"agree": 2, "disagree": 0}, "on_each_pair's_order": {"agree": 0, "disagree": 0, "too_close_to_tell": 1}}, "PBEsol against r²SCAN": {"on_each_member's_sign": {"agree": 2, "disagree": 0}, "on_each_pair's_order": {"agree": 1, "disagree": 0}, "mean_difference": 0.3, "mean_absolute_difference_as_percent_of_the_mean_size": 33.1, "mean_absolute_difference_in_changes_between_members_as_percent_of_their_mean_size": 21.1}, "RPBE against r²SCAN": {"on_each_member's_sign": {"agree": 2, "disagree": 0}, "on_each_pair's_order": {"agree": 0, "disagree": 0, "too_close_to_tell": 1}, "mean_difference": 0.0, "mean_absolute_difference_as_percent_of_the_mean_size": 8.8, "mean_absolute_difference_in_changes_between_members_as_percent_of_their_mean_size": 84.2}}}, {"quantity": "activation energy of that mover's dilute flux in the easiest direction less the perfect crystal's, in eV (with the segregation energy counted)", "methods_and_checks": ["r²SCAN forms and saddles in the DFT code, from a learned potential's search, with the other methods as single points on those structures, scaled to their own lattices. They're at 0 K, with one defect in a small periodic cell. Each migration barrier counts from the lowest state in its own cell, so a boundary that binds the mover can have a higher one than the crystal and still carry more. A migration barrier leaves out the cost of forming the defect. Antisites weren't sought beside a guest, while one of the host's own defects stands for any small group that was found with that atom less or more. Too few measurements could be compared to pass or fail our migration barriers in conducting compounds. The mean error of r²SCAN was 1.56 eV for 3 loosely measured activation energies of guests in films of TiN (205% of their size, with all of ours too high). Such measurements disagree widely, and a film may have open gaps between its grains. "], "members": [{"member": "Σ11 (113)[1-10] symmetric tilt boundary", "note": "At the boundary a lone Si vacancy's lowest form has antisites in r²SCAN. Those weren't sought systematically beside the guest, so the pair may be only metastable, and its values don't compare with that vacancy's.", "r²SCAN": -1.83, "PBEsol": -1.48, "RPBE": -1.51}, {"member": "Σ5 (310)[001] symmetric tilt boundary", "note": "At the boundary a lone Si vacancy's lowest form has antisites in r²SCAN. Those weren't sought systematically beside the guest, so the pair may be only metastable, and its values don't compare with that vacancy's.", "r²SCAN": -1.63, "PBEsol": -1.19, "RPBE": -1.2}], "agreement": {"margin": 0.05, "all methods": {"on_each_member's_sign": {"agree": 2, "disagree": 0}, "on_each_pair's_order": {"agree": 1, "disagree": 0}}, "PBEsol against r²SCAN": {"on_each_member's_sign": {"agree": 2, "disagree": 0}, "on_each_pair's_order": {"agree": 1, "disagree": 0}, "mean_difference": 0.395, "mean_absolute_difference_as_percent_of_the_mean_size": 22.8, "mean_absolute_difference_in_changes_between_members_as_percent_of_their_mean_size": 45.0}, "RPBE against r²SCAN": {"on_each_member's_sign": {"agree": 2, "disagree": 0}, "on_each_pair's_order": {"agree": 1, "disagree": 0}, "mean_difference": 0.375, "mean_absolute_difference_as_percent_of_the_mean_size": 21.7, "mean_absolute_difference_in_changes_between_members_as_percent_of_their_mean_size": 55.0}}}]}